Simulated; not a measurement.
{"material": "P6₃mc ZnO(11-20) on Cmcm Ta₃N₅(110)", "family": "junctions of semiconductors and insulators", "design": {"substrate": "Ta3N5", "film": "ZnO", "fit": 1}, "method": "One abrupt interface between two stoichiometric slabs in vacuum, at 0 K, with the film strained to the substrate. Indices are on the axes of each space group's standard setting. Each crystal was relaxed beforehand in r²SCAN+rVV10 in VASP. The learned potential PET-MAD ranked its faces and endings, and with D3 chose the arrangement, and but for magnetic metals and some other magnets set the film's thinning and inner displacements and each slab's far face, which DFT holds as they are. r²SCAN+rVV10 in our DFT code (PAW, 480 eV, dipole correction) relaxed up to 6 Å on each side of the interface, and the same atoms of each slab alone, for up to three pairs of endings. The values are those of the pair with the highest work of separation less the cost of its two cuts, which is the potential's less what the bare slabs gain in DFT. Band edges are those of the unstrained bulk crystals in HSE06, plus any spin–orbit shift from r²SCAN in VASP, lined up by the atoms' potentials in each slab's middle, and followed to the interface along any field there.", "check_against_measurements": {"summary": "The valence offsets were compared with published measurements on 103 pairs, whatever face was measured, and the conduction offsets on 40, many of them derived from measured gaps. They were 0.91 and 0.93 eV off (root mean square). Half of the valence offsets were within 0.38 eV, but 19 missed by over 1 eV, and the worst by 3.9 eV. Sorted afterwards, those with a face that is said to be made neutral by a partly filled plane, or with a warning of a field, did no better than predicting no change, and those with a gap of over 6 eV were about 1.2 eV off. The work and the dipole are unchecked. About a fifth of the library was added after this comparison: most of its magnets, ordered alloys and semimetals, every crystal of over 24 atoms, and those with Pr, Nd or a noble gas.", "properties": {"valence offset": {"bar": "missed, with a mean error in a change of 0.92 eV, against a bar of 0.35 and 1.76 for predicting no change", "least_change_taken_as_resolved": "0.95 eV"}, "conduction offset": {"bar": "missed, with a mean error in a change of 0.70 eV, against a bar of 0.35 and 1.42 for predicting no change", "least_change_taken_as_resolved": "0.95 eV"}}}, "known_limit": "Our DFT code often warns that a k-mesh, which is shifted off Γ, lacks the crystal's symmetry. For 107 bulk crystals with that warning, the HSE06 gaps were within 0.1 eV of VASP's. Its effect on the slabs is untested.", "warnings": ["Nothing tests how far the two crystals would react in time, or whether this interface could be grown. Other faces, endings or oxygen contents can give very different values."], "substrate": {"formula": "Ta3N5", "space_group": "Cmcm", "lattice_lengths_A": [3.874, 10.24, 10.272], "face": "(110)", "cells_in_the_ending": 1, "outer_planes_before_relaxing": "N₃, Ta₃ at 0.6 Å, N₂ at 0.9 Å, N₂ at 1.3 Å", "on_the_relaxed_bare_face": "each element's outermost atom lies at a depth of 0.0 Å for N and 0.5 Å for Ta", "hse06_gap_eV": 2.24, "r2scan_rvv10_gap_without_spin_orbit_coupling_eV": 1.58, "spin_orbit_coupling_included": true, "bare_ionisation_energy_eV": 6.24, "bare_electron_affinity_eV": 4.01}, "film": {"formula": "ZnO", "space_group": "P6_3mc", "lattice_lengths_A": [3.232, 3.232, 5.202], "face": "(11-20)", "cells_in_the_ending": 1, "outer_planes_before_relaxing": "Zn₂O₂, Zn₂O₂ at 1.6 Å", "on_the_relaxed_bare_face": "each element's outermost atom lies at a depth of 0.0 Å for O and 0.2 Å for Zn", "note": "The lattice lengths are the unstrained crystal's, and the bare levels the strained film's.", "hse06_gap_eV": 2.52, "r2scan_rvv10_gap_without_spin_orbit_coupling_eV": 1.19, "spin_orbit_coupling_included": true, "bare_ionisation_energy_eV": 7.14, "bare_electron_affinity_eV": 4.62}, "fit": "2 cells of ZnO(11-20) on 1 of Ta₃N₅(110), with [1-100] along [1-10], in 56.2 Å² and 224 atoms; the film is strained by −1.3% and −2.2% in the plane and +2.2% along its normal", "values": {"valence_offset_eV": -0.71, "conduction_offset_eV": -0.42, "work_of_separation_J_per_m2": 1.61, "shortest_distance_across_A": 1.97, "interface_dipole_eV": 0.19, "alignment": "staggered (type II), with the lower conduction edge in ZnO and the higher valence edge in Ta₃N₅"}, "standard_errors": {}, "definitions": {"valence_offset_eV": "The film's valence edge less the substrate's.", "conduction_offset_eV": "The film's conduction edge less the substrate's.", "work_of_separation_J_per_m2": "The energy to part the interface into two relaxed slabs, with the film still strained.", "shortest_distance_across_A": "The shortest distance between an atom of the substrate and one of the film.", "interface_dipole_eV": "How far joining raises the film's levels against the substrate's, from where a common vacuum level puts them."}, "search": ["the learned potential PET-MAD, with D3's dispersion, relaxed 32 placings, and has a work of separation of 1.66 J/m² for this one", "Ta₃N₅ ends, before relaxing and in one cell of its face, in N₃, Ta₃ at 0.6 Å, N₂ at 0.9 Å, N₂ at 1.3 Å", "ZnO ends, before relaxing and in one cell of its face, in Zn₂O₂, Zn₂O₂ at 1.6 Å"], "other_endings": [], "bonding": "shortest distance across 1.97 Å (Zn–N, the film's atom first); contacts within 1.17 times their covalent radii and 0.7 Å of both atoms' shortest: Zn–N 7.1 per nm² at 1.97–2.23 Å, O–Ta 5.3 per nm² at 2.11–2.30 Å", "structure": {"cell_A": [[5.474, 0.0, 0.0], [0.0, 10.272, 0.0], [0.0, 0.0, 60.48]], "symbols": "N N N Ta Ta Ta N N N N Ta Ta Ta N N N N N N Ta Ta Ta N N N N Ta Ta Ta N N N N N N Ta Ta Ta N N N N Ta Ta Ta N N N N N N Ta Ta Ta N N N N Ta Ta Ta N N N N N N Ta Ta Ta N N N N Ta Ta Ta N N N N N N Ta Ta Ta N N N N Ta Ta Ta N N N N N N Ta Ta Ta N N N N Ta Ta Ta N N N Zn Zn O O Zn Zn O O Zn Zn O O Zn Zn O O Zn Zn O O Zn Zn O O Zn Zn O O Zn Zn O O Zn Zn O O Zn Zn O O Zn Zn O O Zn Zn O O Zn Zn O O Zn Zn O O Zn Zn O O Zn Zn O O Zn Zn O O Zn Zn O O Zn Zn O O Zn Zn O O Zn Zn O O Zn Zn O O Zn Zn O O Zn Zn O O Zn Zn O O Zn Zn O O Zn Zn O O Zn Zn O O", "substrate_atoms": 112, "positions_from_the_learned_potential_A": [[0.02, 9.51, 6.87], [0.02, 5.9, 6.87], [0.72, 2.57, 7.17], [0.86, 7.7, 7.4], [1.36, 4.5, 7.59], [1.37, 0.64, 7.59], [2.43, 9.01, 7.71], [2.42, 6.4, 7.71], [3.3, 1.21, 8.07], [3.3, 3.93, 8.06], [4.07, 5.76, 8.35], [4.07, 9.65, 8.35], [4.64, 2.57, 8.62], [5.16, 7.7, 8.89], [0.37, 0.75, 9.16], [0.37, 4.38, 9.15], [3.91, 9.51, 10.46], [3.91, 5.9, 10.46], [4.57, 2.57, 10.72], [4.96, 7.7, 10.92], [0.09, 4.53, 11.15], [0.09, 0.61, 11.15], [0.92, 9.05, 11.5], [0.92, 6.36, 11.5], [1.83, 1.22, 11.77], [1.83, 3.91, 11.77], [2.66, 5.75, 12.08], [2.66, 9.66, 12.08], [3.27, 2.57, 12.31], [3.65, 7.7, 12.46], [4.33, 0.76, 12.71], [4.33, 4.38, 12.71], [2.53, 9.52, 14.1], [2.53, 5.89, 14.1], [3.21, 2.57, 14.36], [3.6, 7.7, 14.51], [4.2, 4.52, 14.74], [4.2, 0.62, 14.74], [5.03, 9.05, 15.05], [5.03, 6.36, 15.05], [0.46, 1.22, 15.39], [0.46, 3.91, 15.39], [1.29, 5.75, 15.71], [1.29, 9.66, 15.71], [1.89, 2.57, 15.93], [2.28, 7.7, 16.08], [2.96, 0.76, 16.34], [2.96, 4.38, 16.34], [1.16, 9.52, 17.73], [1.16, 5.89, 17.73], [1.84, 2.57, 17.99], [2.23, 7.7, 18.13], [2.83, 4.52, 18.36], [2.83, 0.62, 18.36], [3.66, 9.05, 18.67], [3.66, 6.36, 18.67], [4.56, 1.22, 19.01], [4.56, 3.91, 19.01], [5.39, 5.75, 19.33], [5.39, 9.66, 19.33], [0.52, 2.57, 19.56], [0.91, 7.7, 19.7], [1.59, 0.76, 19.96], [1.59, 4.38, 19.96], [5.26, 9.52, 21.35], [5.26, 5.89, 21.35], [0.47, 2.57, 21.61], [0.86, 7.7, 21.75], [1.46, 4.52, 21.98], [1.46, 0.62, 21.98], [2.29, 9.05, 22.3], [2.29, 6.36, 22.3], [3.19, 1.22, 22.64], [3.19, 3.91, 22.64], [4.02, 5.75, 22.95], [4.02, 9.66, 22.95], [4.63, 2.57, 23.18], [5.01, 7.7, 23.33], [0.22, 0.76, 23.59], [0.22, 4.38, 23.59], [3.89, 9.52, 24.97], [3.89, 5.89, 24.97], [4.58, 2.57, 25.23], [4.96, 7.7, 25.38], [0.09, 4.52, 25.61], [0.09, 0.62, 25.61], [0.93, 9.05, 25.9], [0.92, 6.36, 25.88], [1.82, 1.22, 26.24], [1.81, 3.91, 26.25], [2.64, 5.75, 26.57], [2.65, 9.65, 26.59], [3.26, 2.56, 26.77], [3.67, 7.72, 26.98], [4.33, 0.77, 27.22], [4.31, 4.37, 27.19], [2.41, 9.48, 28.57], [2.41, 5.96, 28.54], [3.15, 2.54, 28.85], [3.5, 7.69, 29.02], [4.29, 4.53, 29.2], [4.27, 0.61, 29.27], [4.97, 9.08, 29.51], [4.96, 6.34, 29.5], [0.42, 1.32, 30.07], [0.49, 3.85, 29.83], [1.32, 5.73, 30.2], [1.32, 9.58, 30.24], [2.15, 2.59, 30.45], [1.89, 7.7, 30.6], [2.9, 0.6, 30.8], [2.9, 4.51, 30.72], [2.86, 1.86, 53.37], [1.45, 4.42, 53.37], [3.15, 5.17, 53.61], [1.16, 2.61, 53.61], [0.3, 2.0, 51.99], [4.01, 4.57, 51.99], [0.39, 5.18, 51.94], [3.93, 2.61, 51.94], [3.07, 1.99, 50.28], [1.25, 4.56, 50.28], [3.11, 5.16, 50.31], [1.2, 2.59, 50.31], [0.35, 2.0, 48.66], [3.97, 4.57, 48.65], [0.36, 5.17, 48.65], [3.96, 2.6, 48.66], [3.08, 2.0, 47.01], [1.23, 4.57, 47.0], [3.1, 5.17, 47.0], [1.22, 2.6, 47.01], [0.35, 2.0, 45.35], [3.97, 4.57, 45.35], [0.36, 5.17, 45.35], [3.96, 2.6, 45.35], [3.08, 2.0, 43.7], [1.23, 4.57, 43.7], [3.1, 5.17, 43.7], [1.22, 2.6, 43.7], [0.35, 2.0, 42.05], [3.97, 4.57, 42.05], [0.36, 5.17, 42.05], [3.96, 2.6, 42.05], [3.08, 2.0, 40.4], [1.23, 4.57, 40.4], [3.1, 5.17, 40.4], [1.22, 2.6, 40.4], [0.35, 2.0, 38.75], [3.97, 4.57, 38.75], [0.36, 5.17, 38.75], [3.96, 2.6, 38.75], [3.06, 2.0, 37.11], [1.23, 4.56, 37.11], [3.09, 5.16, 37.11], [1.18, 2.59, 37.05], [0.28, 2.05, 35.39], [3.98, 4.57, 35.49], [0.39, 5.1, 35.41], [3.87, 2.6, 35.43], [2.91, 2.02, 33.83], [1.27, 4.57, 33.72], [3.13, 5.15, 33.84], [1.01, 2.57, 33.55], [5.39, 1.69, 32.12], [4.13, 4.65, 32.26], [0.48, 5.43, 32.14], [3.7, 2.65, 32.16], [2.86, 6.99, 53.37], [1.45, 9.56, 53.37], [3.15, 0.04, 53.61], [1.16, 7.74, 53.61], [0.3, 7.14, 51.99], [4.01, 9.71, 51.99], [0.39, 0.04, 51.94], [3.93, 7.74, 51.94], [3.07, 7.13, 50.28], [1.25, 9.7, 50.28], [3.11, 0.03, 50.31], [1.2, 7.73, 50.31], [0.35, 7.14, 48.66], [3.97, 9.71, 48.65], [0.36, 0.03, 48.65], [3.96, 7.74, 48.66], [3.08, 7.14, 47.01], [1.23, 9.71, 47.0], [3.1, 0.03, 47.0], [1.22, 7.74, 47.01], [0.35, 7.14, 45.35], [3.97, 9.71, 45.35], [0.36, 0.03, 45.35], [3.96, 7.74, 45.35], [3.08, 7.14, 43.7], [1.23, 9.71, 43.7], [3.1, 0.03, 43.7], [1.22, 7.74, 43.7], [0.35, 7.14, 42.05], [3.97, 9.71, 42.05], [0.36, 0.03, 42.05], [3.96, 7.74, 42.05], [3.08, 7.14, 40.4], [1.23, 9.71, 40.4], [3.1, 0.03, 40.4], [1.22, 7.74, 40.4], [0.35, 7.14, 38.75], [3.97, 9.71, 38.75], [0.36, 0.03, 38.75], [3.96, 7.74, 38.75], [3.09, 7.14, 37.12], [1.24, 9.71, 37.11], [3.1, 0.04, 37.11], [1.24, 7.74, 37.13], [0.39, 7.08, 35.51], [4.0, 9.69, 35.49], [0.36, 0.09, 35.48], [4.03, 7.72, 35.52], [3.19, 7.13, 33.83], [1.3, 9.7, 33.93], [3.13, 0.08, 33.87], [1.36, 7.75, 33.98], [0.44, 7.45, 32.32], [3.83, 9.66, 32.16], [0.45, 10.0, 32.19], [4.08, 7.8, 32.3]], "relaxed_positions_A": [[0.02, 9.51, 6.87], [0.02, 5.9, 6.87], [0.72, 2.57, 7.17], [0.86, 7.7, 7.4], [1.36, 4.5, 7.59], [1.37, 0.64, 7.59], [2.43, 9.01, 7.71], [2.42, 6.4, 7.71], [3.3, 1.21, 8.07], [3.3, 3.93, 8.06], [4.07, 5.76, 8.35], [4.07, 9.65, 8.35], [4.64, 2.57, 8.62], [5.16, 7.7, 8.89], [0.37, 0.75, 9.16], [0.37, 4.38, 9.15], [3.91, 9.51, 10.46], [3.91, 5.9, 10.46], [4.57, 2.57, 10.72], [4.96, 7.7, 10.92], [0.09, 4.53, 11.15], [0.09, 0.61, 11.15], [0.92, 9.05, 11.5], [0.92, 6.36, 11.5], [1.83, 1.22, 11.77], [1.83, 3.91, 11.77], [2.66, 5.75, 12.08], [2.66, 9.66, 12.08], [3.27, 2.57, 12.31], [3.65, 7.7, 12.46], [4.33, 0.76, 12.71], [4.33, 4.38, 12.71], [2.53, 9.52, 14.1], [2.53, 5.89, 14.1], [3.21, 2.57, 14.36], [3.6, 7.7, 14.51], [4.2, 4.52, 14.74], [4.2, 0.62, 14.74], [5.03, 9.05, 15.05], [5.03, 6.36, 15.05], [0.46, 1.22, 15.39], [0.46, 3.91, 15.39], [1.29, 5.75, 15.71], [1.29, 9.66, 15.71], [1.89, 2.57, 15.93], [2.28, 7.7, 16.08], [2.96, 0.76, 16.34], [2.96, 4.38, 16.34], [1.16, 9.52, 17.73], [1.16, 5.89, 17.73], [1.84, 2.57, 17.99], [2.23, 7.7, 18.13], [2.83, 4.52, 18.36], [2.83, 0.62, 18.36], [3.66, 9.05, 18.67], [3.66, 6.36, 18.67], [4.56, 1.22, 19.01], [4.56, 3.91, 19.01], [5.39, 5.75, 19.33], [5.39, 9.66, 19.33], [0.52, 2.57, 19.56], [0.91, 7.7, 19.7], [1.59, 0.76, 19.96], [1.59, 4.38, 19.96], [5.26, 9.52, 21.35], [5.26, 5.89, 21.35], [0.47, 2.57, 21.61], [0.86, 7.7, 21.75], [1.46, 4.52, 21.98], [1.46, 0.62, 21.98], [2.29, 9.05, 22.3], [2.29, 6.36, 22.3], [3.19, 1.22, 22.64], [3.19, 3.91, 22.64], [4.02, 5.75, 22.95], [4.02, 9.66, 22.95], [4.63, 2.57, 23.18], [5.01, 7.7, 23.33], [0.22, 0.76, 23.59], [0.22, 4.38, 23.59], [3.89, 9.52, 24.97], [3.89, 5.89, 24.97], [4.58, 2.57, 25.23], [4.96, 7.7, 25.38], [0.09, 4.52, 25.61], [0.09, 0.62, 25.61], [0.92, 9.05, 25.91], [0.92, 6.36, 25.9], [1.82, 1.22, 26.25], [1.81, 3.91, 26.26], [2.64, 5.74, 26.57], [2.64, 9.66, 26.59], [3.27, 2.56, 26.77], [3.66, 7.71, 26.98], [4.34, 0.78, 27.22], [4.31, 4.36, 27.19], [2.44, 9.5, 28.58], [2.45, 5.93, 28.56], [3.16, 2.54, 28.85], [3.5, 7.69, 28.99], [4.27, 4.57, 29.2], [4.28, 0.59, 29.26], [5.0, 9.06, 29.5], [4.98, 6.37, 29.5], [0.43, 1.34, 30.06], [0.48, 3.86, 29.83], [1.31, 5.7, 30.21], [1.33, 9.57, 30.25], [2.19, 2.57, 30.46], [1.9, 7.7, 30.6], [2.93, 0.6, 30.82], [2.92, 4.5, 30.74], [2.87, 1.84, 53.39], [1.46, 4.41, 53.38], [3.16, 5.16, 53.63], [1.17, 2.59, 53.63], [0.31, 1.99, 52.01], [4.02, 4.56, 52.01], [0.4, 5.16, 51.95], [3.94, 2.59, 51.96], [3.08, 1.98, 50.3], [1.26, 4.55, 50.3], [3.12, 5.15, 50.33], [1.21, 2.58, 50.33], [0.36, 1.99, 48.67], [3.98, 4.56, 48.67], [0.37, 5.16, 48.67], [3.97, 2.59, 48.67], [3.1, 1.99, 47.02], [1.24, 4.56, 47.02], [3.11, 5.16, 47.02], [1.23, 2.59, 47.02], [0.36, 1.99, 45.37], [3.98, 4.56, 45.37], [0.37, 5.16, 45.37], [3.97, 2.59, 45.37], [3.1, 1.99, 43.72], [1.24, 4.56, 43.72], [3.11, 5.16, 43.72], [1.23, 2.59, 43.72], [0.36, 1.99, 42.07], [3.98, 4.56, 42.07], [0.37, 5.16, 42.07], [3.97, 2.59, 42.07], [3.1, 1.99, 40.42], [1.24, 4.56, 40.42], [3.11, 5.16, 40.42], [1.23, 2.59, 40.42], [0.36, 1.99, 38.77], [3.98, 4.56, 38.77], [0.37, 5.16, 38.76], [3.97, 2.59, 38.77], [3.06, 1.99, 37.12], [1.24, 4.54, 37.12], [3.1, 5.16, 37.13], [1.18, 2.58, 37.07], [0.28, 2.05, 35.39], [3.99, 4.56, 35.51], [0.41, 5.09, 35.42], [3.87, 2.6, 35.45], [2.92, 2.01, 33.84], [1.29, 4.57, 33.73], [3.14, 5.15, 33.87], [1.01, 2.57, 33.55], [5.39, 1.69, 32.09], [4.14, 4.65, 32.27], [0.5, 5.45, 32.15], [3.71, 2.65, 32.18], [2.87, 6.98, 53.39], [1.46, 9.55, 53.38], [3.16, 0.02, 53.63], [1.17, 7.73, 53.63], [0.31, 7.12, 52.01], [4.02, 9.69, 52.01], [0.4, 0.03, 51.95], [3.94, 7.73, 51.96], [3.08, 7.11, 50.3], [1.26, 9.68, 50.3], [3.12, 0.01, 50.33], [1.21, 7.71, 50.33], [0.36, 7.13, 48.67], [3.98, 9.69, 48.67], [0.37, 0.02, 48.67], [3.97, 7.72, 48.67], [3.1, 7.13, 47.02], [1.24, 9.69, 47.02], [3.11, 0.02, 47.02], [1.23, 7.72, 47.02], [0.36, 7.13, 45.37], [3.98, 9.69, 45.37], [0.37, 0.02, 45.37], [3.97, 7.72, 45.37], [3.1, 7.13, 43.72], [1.24, 9.69, 43.72], [3.11, 0.02, 43.72], [1.23, 7.72, 43.72], [0.36, 7.13, 42.07], [3.98, 9.69, 42.07], [0.37, 0.02, 42.07], [3.97, 7.72, 42.07], [3.1, 7.13, 40.42], [1.24, 9.69, 40.42], [3.11, 0.02, 40.42], [1.23, 7.72, 40.42], [0.36, 7.13, 38.77], [3.98, 9.69, 38.77], [0.37, 0.02, 38.76], [3.97, 7.72, 38.77], [3.1, 7.13, 37.13], [1.24, 9.7, 37.12], [3.11, 0.03, 37.13], [1.25, 7.73, 37.15], [0.4, 7.07, 35.51], [4.01, 9.68, 35.5], [0.37, 0.09, 35.49], [4.04, 7.72, 35.55], [3.21, 7.13, 33.85], [1.3, 9.7, 33.93], [3.14, 0.08, 33.9], [1.38, 7.75, 33.99], [0.48, 7.47, 32.3], [3.84, 9.67, 32.18], [0.47, 9.99, 32.18], [4.11, 7.81, 32.34]], "largest_force_eV_per_A": 0.059}, "run_times": ["structure search with the learned potential PET-MAD and D3 (224 atoms): 391 s on 16 vCPUs (AMD EPYC).", "r²SCAN+rVV10 potentials and edges of a bulk crystal in our DFT code, 2 runs (4 to 16 atoms): 4 to 6 s each on 16 vCPUs (AMD EPYC).", "HSE06 band edges of a bulk crystal in our DFT code, 2 runs (4 to 16 atoms): 13 s each on 16 vCPUs (AMD EPYC, Intel Xeon).", "r²SCAN+rVV10 relaxation of a slab in our DFT code, 3 runs (112 to 224 atoms): 52 to 942 s each on 16 vCPUs (AMD EPYC).", "r²SCAN+rVV10 single point of a slab in our DFT code, 3 runs (112 to 224 atoms): 40 to 174 s each on 16 vCPUs (AMD EPYC)."]}